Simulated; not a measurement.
{"material": "P-3m1 Ta₂C(01-11) on Ia-3 La₂O₃(110)", "family": "metals on semiconductors and insulators", "design": {"substrate": "La2O3 Ia-3", "film": "Ta2C", "fit": 1}, "method": "One abrupt interface between two stoichiometric slabs in vacuum, at 0 K, with the film strained to the substrate. Indices are on the axes of each space group's standard setting. Each crystal was relaxed beforehand in r²SCAN+rVV10 in VASP. The learned potential PET-MAD ranked its faces and endings, and with D3 chose the arrangement, and but for magnetic metals and some other magnets set the film's thinning and inner displacements and each slab's far face, which DFT holds as they are. r²SCAN+rVV10 in our DFT code (PAW, 480 eV, dipole correction) relaxed up to 6 Å on each side of the interface, and the same atoms of each slab alone, for up to three pairs of endings. The values are those of the pair with the highest work of separation less the cost of its two cuts, which is the potential's less what the bare slabs gain in DFT. Band edges are those of the unstrained bulk crystals in HSE06, plus any spin–orbit shift from r²SCAN in VASP, lined up by the atoms' potentials in each slab's middle, and followed to the interface along any field there.", "check_against_measurements": {"summary": "The barriers were compared with published measurements on 249 pairs, whatever face was measured and with a pair's two barriers related by its measured gap, and were 0.45 eV off for electrons and 0.53 for holes (root mean square), with the largest misses on wide gaps. Their differences between two substrates under one metal beat predicting none, though for electrons only narrowly without the gaps of over 5 eV, but those between two metals on one substrate didn't: they were 0.44 eV off against 0.38, though 70% of those measured at 0.2 eV or more had the right sign. The works were compared with those of 62 pairs, mostly from liquid drops on ceramics or glass and then raised by 28% (the median by which the solid metals' calculated surface energies exceed their liquids' measured surface tensions), and were 0.76 J/m² too high on average, most of all on nitrides, SiC and diamond, and their differences were worse than predicting none (1.04 against 0.54 J/m²). The dipole is unchecked. Where two metals' barriers were calculated to differ by 0.65 eV or more, the measured difference was typically a third of that, so a ranking of metals is the calculation's, and may not hold in real contacts. The 25 electron barriers that were calculated at 0.6 eV or less, with 1.5 eV or more for holes, were 0.5 eV too low on average. About a fifth of the library was added after this comparison: most of its magnets, ordered alloys and semimetals, every crystal of over 24 atoms, and those with Pr, Nd or a noble gas. Eleven electron barriers with those metals, seven of them Cr's, were then 0.77 eV off, or 0.43 without Cr on BN, which was 2.2 eV too low. Three more were stopped unfinished.", "properties": {"electron barrier": {"bar": "missed, with an error in a change of substrate of 0.63 eV, against a bar of 0.40 and 1.31 for predicting no change", "least_change_taken_as_resolved": "0.65 eV"}, "hole barrier": {"bar": "missed, with an error in a change of substrate of 0.80 eV, against a bar of 0.40 and 1.71 for predicting no change", "least_change_taken_as_resolved": "0.8 eV"}}, "failed": {"a barrier's change between two metals on one substrate": "an error of 0.44 eV, against a bar of 0.40 and 0.38 for predicting no change", "work of separation": "an error in a change of 1.04 J/m², against a bar of 0.45 and 0.54 for predicting no change"}}, "known_limit": "Against measurements of liquid metals on crystals with a gap, this method's works of separation did worse than predicting no change. They are those of ideal, clean faces, and can be many times the measured ones, above all on diamond, SiC and nitrides.", "warnings": ["Only those faces of La₂O₃ that have small cells were tried, so it may have one of lower energy.", "Nothing tests how far the two crystals would react in time, or whether this interface could be grown. Other faces, endings or oxygen contents can give very different values."], "substrate": {"formula": "La2O3", "space_group": "Ia-3", "lattice_lengths_A": [11.335, 11.335, 11.335], "face": "(110)", "cells_in_the_ending": 1, "outer_planes_before_relaxing": "La₃O₄, LaO₂ at 0.4 Å, LaO₃ at 2.0 Å, La₃O₃ at 2.4 Å", "on_the_relaxed_bare_face": "each element's outermost atom lies at a depth of 0.0 Å for La and 0.0 Å for O", "hse06_gap_eV": 4.91, "r2scan_rvv10_gap_without_spin_orbit_coupling_eV": 3.78, "spin_orbit_coupling_included": true, "bare_ionisation_energy_eV": 5.04, "bare_electron_affinity_eV": 0.13}, "film": {"formula": "Ta2C", "space_group": "P-3m1", "lattice_lengths_A": [3.103, 3.103, 4.935], "face": "(01-11)", "cells_in_the_ending": 1, "outer_planes_before_relaxing": "TaC, Ta at 0.4 Å, TaC at 2.5 Å, Ta at 2.7 Å", "on_the_relaxed_bare_face": "each element's outermost atom lies at a depth of 0.0 Å for C and 0.1 Å for Ta", "note": "The lattice lengths are the unstrained crystal's, and the bare levels the strained film's.", "bare_work_function_eV": 4.56}, "fit": "5 cells of Ta₂C(01-11) on 1 of La₂O₃(110), with [5-1-4-3] along [1-1-1], in 90.8 Å² and 175 atoms; the film is strained by +3.3% and +0.9% in the plane and −1.1% along its normal", "values": {"electron_barrier_eV": 1.07, "hole_barrier_eV": 3.84, "work_of_separation_J_per_m2": 1.59, "shortest_distance_across_A": 1.95, "interface_dipole_eV": 3.37}, "standard_errors": {"work_of_separation_J_per_m2": 0.02, "electron_barrier_eV": 0.17, "hole_barrier_eV": 0.17, "interface_dipole_eV": 0.11}, "definitions": {"electron_barrier_eV": "The substrate's conduction edge less the Fermi level.", "hole_barrier_eV": "The Fermi level less the substrate's valence edge.", "work_of_separation_J_per_m2": "The energy to part the interface into two relaxed slabs, with the film still strained.", "shortest_distance_across_A": "The shortest distance between an atom of the substrate and one of the film.", "interface_dipole_eV": "How far joining raises the film's levels against the substrate's, from where a common vacuum level puts them.", "standard_errors": "Rough allowances for tied endings, a field in a slab, charge in r²SCAN's bands or a semimetal's gap on the k-mesh. They aren't statistical, and leave out the method's own error."}, "search": ["the learned potential PET-MAD, with D3's dispersion, relaxed 32 placings of 2 pairs of endings, and has a work of separation of 1.75 J/m² for this one", "La₂O₃ ends, before relaxing and in one cell of its face, in La₃O₄, LaO₂ at 0.4 Å, LaO₃ at 2.0 Å, La₃O₃ at 2.4 Å", "Ta₂C ends, before relaxing and in one cell of its face, in TaC, Ta at 0.4 Å, TaC at 2.5 Å, Ta at 2.7 Å"], "other_endings": ["in the same DFT with La₂O₃ ending in LaO₃, La₃O₃ at 0.4 Å, La₃O₄ at 2.2 Å, LaO₂ at 2.5 Å, which ranks 0.05 J/m² behind: electron barrier 0.72 eV, hole barrier 4.19 eV, dipole +3.58 eV and work of separation 1.54 J/m², with a bare ionisation energy of 5.17 eV for La₂O₃ and Ta–O nearest across (its joined cell's furthest atom, of O, moved 1.60 Å; less sure, for a field in a slab and a rearranged joined cell)", "another pair of endings ties with the first, in this ranking or in the potential's alone, so its values could have come first"], "bonding": "shortest distance across 1.95 Å (Ta–O, the film's atom first); contacts within 1.17 times their covalent radii and 0.7 Å of both atoms' shortest: Ta–O 5.5 per nm² at 1.95–2.36 Å, C–La 5.5 per nm² at 2.54–2.99 Å, Ta–La 3.3 per nm² at 3.04–3.32 Å", "structure": {"cell_A": [[9.816, 0.0, 0.0], [-3.272, 9.255, 0.0], [0.0, 0.0, 43.2]], "symbols": "O La O O La La O O La O La O O O La La O O O La O La O O La La O O La O La O O O La La O O O La O La O O La La O O La O La O O O La La O O O La O La O O La La O O La O La O O O La La O O O La O La O O La La O O La O La O O O La La O O O La Ta C Ta Ta C Ta Ta C Ta Ta C Ta Ta C Ta Ta C Ta Ta C Ta Ta C Ta Ta C Ta Ta C Ta Ta C Ta Ta C Ta Ta C Ta Ta C Ta Ta C Ta Ta C Ta Ta C Ta Ta C Ta Ta C Ta Ta C Ta Ta C Ta Ta C Ta Ta C Ta Ta C Ta Ta C Ta", "substrate_atoms": 100, "positions_from_the_learned_potential_A": [[0.89, 4.56, 6.61], [4.71, 0.27, 6.67], [4.1, 2.51, 6.68], [7.11, 6.4, 6.81], [1.66, 2.4, 6.9], [4.95, 6.99, 6.87], [2.65, 7.5, 6.89], [-0.66, 2.12, 7.15], [-1.37, 4.48, 7.06], [2.57, 0.05, 7.22], [1.82, 5.77, 8.39], [5.63, 8.33, 8.55], [5.63, 0.94, 8.64], [4.32, 5.66, 8.6], [4.75, 3.27, 8.77], [-1.8, 7.83, 8.68], [7.13, 3.61, 8.87], [2.26, 3.37, 8.92], [-0.55, 5.78, 8.87], [8.03, 1.32, 8.99], [-0.79, 9.17, 10.47], [4.72, 7.08, 10.57], [2.24, 6.9, 10.53], [-0.53, 2.46, 10.69], [-1.62, 4.64, 10.77], [4.9, 0.01, 10.77], [7.09, 6.81, 10.82], [4.31, 2.36, 10.98], [1.83, 2.19, 10.98], [7.34, 0.05, 11.07], [-1.45, 7.97, 12.52], [7.1, 3.46, 12.59], [4.31, 5.95, 12.61], [-0.55, 5.64, 12.68], [1.82, 6.05, 12.75], [8.37, 1.42, 12.75], [2.23, 3.67, 12.82], [0.9, 8.36, 12.9], [0.9, 0.9, 12.91], [4.72, 3.6, 12.98], [4.17, 9.25, 14.46], [7.99, 4.76, 14.53], [-2.49, 7.17, 14.55], [4.06, 2.02, 14.67], [4.91, 6.94, 14.76], [1.64, 2.31, 14.76], [-0.78, 2.61, 14.85], [2.49, 6.72, 14.97], [1.82, 9.12, 14.98], [5.65, 4.64, 15.06], [8.37, 1.02, 16.53], [2.38, 3.73, 16.6], [-0.9, 5.52, 16.62], [1.04, 0.95, 16.69], [-1.82, 7.83, 16.76], [4.72, 3.21, 16.76], [0.55, 8.24, 16.83], [5.5, 7.94, 16.9], [5.99, 1.17, 16.92], [1.45, 5.92, 16.99], [5.76, 4.56, 18.46], [1.45, 2.45, 18.54], [8.77, 2.27, 18.55], [2.72, 7.07, 18.67], [4.91, 0.0, 18.76], [-1.64, 4.63, 18.76], [3.82, 2.18, 18.85], [-2.23, 6.98, 18.97], [5.09, 6.81, 18.99], [0.78, 4.7, 19.06], [5.08, 3.34, 20.49], [0.56, 8.1, 20.65], [1.03, 1.29, 20.66], [5.98, 1.01, 20.73], [8.35, 1.41, 20.72], [1.83, 6.04, 20.73], [5.51, 8.28, 20.82], [7.43, 3.76, 20.93], [4.17, 5.53, 20.96], [-1.82, 8.22, 20.95], [0.94, 4.63, 22.48], [4.68, 0.14, 22.56], [3.95, 2.49, 22.42], [7.36, 6.62, 22.72], [1.58, 2.26, 22.81], [4.93, 7.01, 22.75], [2.56, 7.34, 22.83], [9.0, 2.22, 22.88], [-1.41, 4.51, 23.03], [-0.91, 9.21, 23.09], [1.91, 5.73, 24.44], [5.79, 8.67, 24.06], [5.4, 1.2, 24.85], [4.27, 5.73, 25.04], [4.8, 3.5, 24.42], [-1.92, 7.9, 24.67], [7.07, 3.67, 25.01], [2.42, 3.35, 24.87], [-0.39, 5.56, 24.95], [7.86, 1.27, 24.67], [2.68, 6.2, 36.54], [8.39, 0.4, 36.59], [6.22, 0.11, 36.29], [8.47, 0.52, 34.31], [6.28, 0.2, 34.19], [3.43, 7.28, 34.01], [6.42, 0.39, 32.03], [3.56, 7.47, 31.85], [1.35, 7.14, 31.66], [3.71, 7.6, 29.68], [1.51, 7.33, 29.51], [7.13, 1.5, 29.35], [1.54, 7.51, 27.45], [-0.6, 7.26, 27.21], [4.52, 8.67, 27.27], [5.29, 4.35, 36.54], [-2.08, 7.81, 36.59], [5.56, 7.52, 36.29], [-2.0, 7.92, 34.31], [5.62, 7.6, 34.19], [6.05, 5.43, 34.01], [5.76, 7.79, 32.03], [6.18, 5.62, 31.85], [3.97, 5.29, 31.66], [6.25, 5.74, 29.69], [4.09, 5.44, 29.45], [6.52, 8.89, 29.45], [4.18, 5.62, 27.1], [1.96, 5.34, 27.07], [7.07, 6.9, 27.4], [0.06, 8.05, 36.54], [5.77, 2.25, 36.59], [3.6, 1.96, 36.29], [5.85, 2.37, 34.31], [3.66, 2.05, 34.19], [0.81, 9.13, 34.01], [3.8, 2.24, 32.03], [4.21, 0.07, 31.85], [-1.27, 9.0, 31.66], [4.38, 0.28, 29.71], [-1.1, 9.21, 29.55], [4.54, 3.3, 29.22], [2.27, 0.13, 27.51], [-3.16, 9.02, 27.18], [5.15, 1.21, 26.84], [7.91, 2.5, 36.54], [0.53, 5.96, 36.59], [-1.64, 5.66, 36.29], [0.62, 6.07, 34.31], [-1.57, 5.75, 34.19], [-1.15, 3.58, 34.01], [-1.43, 5.94, 32.03], [-1.02, 3.77, 31.85], [6.59, 3.44, 31.66], [-0.94, 3.99, 29.67], [6.71, 3.62, 29.45], [-0.68, 7.0, 29.42], [6.88, 3.69, 27.14], [4.64, 3.39, 27.02], [-0.24, 5.17, 26.89], [0.71, 0.65, 36.54], [3.15, 4.1, 36.59], [0.98, 3.81, 36.29], [3.24, 4.22, 34.31], [1.04, 3.9, 34.19], [1.47, 1.73, 34.01], [1.18, 4.09, 32.03], [1.6, 1.92, 31.85], [9.2, 1.59, 31.66], [1.75, 2.16, 29.71], [-0.47, 1.81, 29.53], [1.94, 5.13, 29.27], [-0.3, 1.89, 27.48], [7.31, 1.53, 27.16], [2.42, 3.17, 26.84]], "relaxed_positions_A": [[0.89, 4.56, 6.61], [4.71, 0.27, 6.67], [4.1, 2.51, 6.68], [7.11, 6.4, 6.81], [1.66, 2.4, 6.9], [4.95, 6.99, 6.87], [2.65, 7.5, 6.89], [-0.66, 2.12, 7.15], [-1.37, 4.48, 7.06], [2.57, 0.05, 7.22], [1.82, 5.77, 8.39], [5.63, 8.33, 8.55], [5.63, 0.94, 8.64], [4.32, 5.66, 8.6], [4.75, 3.27, 8.77], [-1.8, 7.83, 8.68], [7.13, 3.61, 8.87], [2.26, 3.37, 8.92], [-0.55, 5.78, 8.87], [8.03, 1.32, 8.99], [-0.79, 9.17, 10.47], [4.72, 7.08, 10.57], [2.24, 6.9, 10.53], [-0.53, 2.46, 10.69], [-1.62, 4.64, 10.77], [4.9, 0.01, 10.77], [7.09, 6.81, 10.82], [4.31, 2.36, 10.98], [1.83, 2.19, 10.98], [7.34, 0.05, 11.07], [-1.45, 7.97, 12.52], [7.1, 3.46, 12.59], [4.31, 5.95, 12.61], [-0.55, 5.64, 12.68], [1.82, 6.05, 12.75], [8.37, 1.42, 12.75], [2.23, 3.67, 12.82], [0.9, 8.36, 12.9], [0.9, 0.9, 12.91], [4.72, 3.6, 12.98], [4.17, 9.25, 14.46], [7.99, 4.76, 14.53], [-2.49, 7.17, 14.55], [4.06, 2.02, 14.67], [4.91, 6.94, 14.76], [1.64, 2.31, 14.76], [-0.78, 2.61, 14.85], [2.49, 6.72, 14.97], [1.82, 9.12, 14.98], [5.65, 4.64, 15.06], [8.37, 1.02, 16.53], [2.38, 3.73, 16.6], [-0.9, 5.52, 16.62], [1.04, 0.95, 16.69], [-1.82, 7.83, 16.76], [4.72, 3.21, 16.76], [0.55, 8.24, 16.83], [5.5, 7.94, 16.9], [5.99, 1.17, 16.92], [1.45, 5.92, 16.99], [5.76, 4.56, 18.46], [1.45, 2.45, 18.54], [8.77, 2.27, 18.55], [2.72, 7.07, 18.67], [4.91, 0.0, 18.76], [-1.64, 4.63, 18.76], [3.82, 2.18, 18.85], [-2.23, 6.98, 18.97], [5.09, 6.81, 18.99], [0.78, 4.7, 19.06], [5.09, 3.34, 20.51], [0.55, 8.11, 20.64], [1.04, 1.32, 20.66], [5.99, 1.02, 20.73], [8.36, 1.43, 20.75], [1.84, 6.06, 20.76], [5.51, 8.29, 20.8], [7.43, 3.77, 20.91], [4.18, 5.53, 20.96], [-1.83, 8.25, 20.99], [0.97, 4.66, 22.51], [4.68, 0.16, 22.59], [3.95, 2.49, 22.43], [7.35, 6.64, 22.73], [1.59, 2.27, 22.92], [4.93, 7.04, 22.77], [2.56, 7.36, 22.8], [9.0, 2.25, 22.88], [-1.4, 4.53, 23.04], [-0.91, 9.2, 23.09], [1.93, 5.78, 24.47], [5.8, 8.73, 24.02], [5.38, 1.19, 24.84], [4.26, 5.75, 25.06], [4.81, 3.51, 24.46], [-1.94, 7.91, 24.7], [7.1, 3.67, 24.92], [2.44, 3.43, 24.86], [-0.41, 5.59, 24.96], [7.86, 1.34, 24.71], [2.65, 6.16, 36.58], [8.36, 0.36, 36.62], [6.19, 0.07, 36.32], [8.44, 0.47, 34.34], [6.25, 0.16, 34.23], [3.4, 7.24, 34.05], [6.39, 0.34, 32.07], [3.53, 7.42, 31.88], [1.32, 7.1, 31.7], [3.7, 7.58, 29.73], [1.49, 7.27, 29.56], [7.11, 1.44, 29.38], [1.54, 7.48, 27.5], [-0.59, 7.27, 27.22], [4.47, 8.67, 27.31], [5.26, 4.31, 36.58], [-2.11, 7.76, 36.62], [5.53, 7.47, 36.32], [-2.03, 7.88, 34.34], [5.59, 7.56, 34.23], [6.02, 5.39, 34.05], [5.73, 7.75, 32.07], [6.15, 5.57, 31.88], [3.94, 5.25, 31.7], [6.24, 5.72, 29.73], [4.06, 5.4, 29.48], [6.5, 8.85, 29.47], [4.16, 5.62, 27.14], [1.94, 5.34, 27.09], [7.05, 6.89, 27.44], [0.03, 8.01, 36.58], [5.74, 2.21, 36.62], [3.57, 1.92, 36.32], [5.82, 2.32, 34.34], [3.63, 2.01, 34.23], [0.78, 9.09, 34.05], [3.77, 2.19, 32.07], [4.18, 0.02, 31.88], [-1.3, 8.95, 31.7], [4.35, 0.24, 29.75], [-1.12, 9.17, 29.6], [4.48, 3.25, 29.26], [2.27, 0.11, 27.53], [-3.17, 9.04, 27.18], [5.12, 1.19, 26.82], [7.88, 2.46, 36.58], [0.51, 5.91, 36.62], [-1.67, 5.62, 36.32], [0.59, 6.03, 34.34], [-1.6, 5.71, 34.23], [-1.18, 3.54, 34.05], [-1.46, 5.9, 32.07], [-1.05, 3.72, 31.88], [6.56, 3.4, 31.7], [-0.95, 3.96, 29.72], [6.67, 3.59, 29.48], [-0.71, 6.97, 29.44], [6.84, 3.66, 27.26], [4.62, 3.38, 27.04], [-0.27, 5.14, 26.85], [0.68, 0.61, 36.58], [3.12, 4.06, 36.62], [0.95, 3.77, 36.32], [3.21, 4.17, 34.34], [1.01, 3.86, 34.23], [1.44, 1.69, 34.05], [1.15, 4.04, 32.07], [1.57, 1.87, 31.88], [9.17, 1.55, 31.7], [1.72, 2.11, 29.75], [-0.51, 1.78, 29.57], [1.88, 5.09, 29.31], [-0.32, 1.88, 27.49], [7.28, 1.55, 27.18], [2.38, 3.17, 26.86]], "largest_force_eV_per_A": 0.042}, "run_times": ["structure search with the learned potential PET-MAD and D3 (175 atoms): 429 s on 16 vCPUs (AMD EPYC).", "r²SCAN+rVV10 potentials and edges of a bulk crystal in our DFT code (40 atoms): 14 s on 16 vCPUs (AMD EPYC).", "HSE06 band edges of a bulk crystal in our DFT code (40 atoms): 18 s on 60 vCPUs (AMD EPYC).", "r²SCAN+rVV10 relaxation of a slab in our DFT code (175 atoms): 2,638 s on 16 vCPUs (AMD EPYC).", "r²SCAN+rVV10 single point of a slab in our DFT code, 2 runs (175 atoms): 260 to 283 s each on 60 vCPUs (Intel Xeon).", "r²SCAN+rVV10 relaxation of a slab in our DFT code, 4 runs (75 to 175 atoms): 75 to 813 s each on 16 vCPUs (AMD EPYC).", "r²SCAN+rVV10 single point of a slab in our DFT code, 3 runs (75 to 100 atoms): 69 to 215 s each on 16 vCPUs (AMD EPYC, Intel Xeon)."]}